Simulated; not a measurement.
{"material": "P2₁3 RhSi(100) on Ia-3 In₂O₃(100)", "family": "metals on semiconductors and insulators", "design": {"substrate": "In2O3", "film": "RhSi", "fit": 1}, "method": "One abrupt interface between two stoichiometric slabs in vacuum, at 0 K, with the film strained to the substrate. Indices are on the axes of each space group's standard setting. Each crystal was relaxed beforehand in r²SCAN+rVV10 in VASP. The learned potential PET-MAD ranked its faces and endings, and with D3 chose the arrangement, and but for magnetic metals and some other magnets set the film's thinning and inner displacements and each slab's far face, which DFT holds as they are. r²SCAN+rVV10 in our DFT code (PAW, 480 eV, dipole correction) relaxed up to 6 Å on each side of the interface, and the same atoms of each slab alone, for up to three pairs of endings. The values are those of the pair with the highest work of separation less the cost of its two cuts, which is the potential's less what the bare slabs gain in DFT. That pair's bare substrate is then looked up in a table, made once beforehand, of the slabs that this library's calculations relaxed for the same cut of that face. The lowest in the same cell and on the same k-mesh is taken, unless one on another mesh, or in a smaller cell that tiles this one, is clearly lower. Any with more paired anions is passed over. The table's slab is run as it stands, in this cell and on this k-mesh, and here it's 0.41 J/m² lower than the search's own. So the work of separation, the substrate's bare levels and the dipole are that slab's. The bare film is the search's own, and may not be its lowest. The field that carries the joined cell's band edges to the interface is still fitted with the search's own slab. Band edges are those of the unstrained bulk crystals in HSE06, plus any spin–orbit shift, lined up by the atoms' potentials in each slab's middle, and followed to the interface along any field there. The spin–orbit shifts of In₂O₃ are from r²SCAN in VASP.", "check_against_measurements": {"summary": "The barriers were compared with published measurements on 249 pairs, whatever face was measured and with a pair's two barriers related by its measured gap, and were 0.45 eV off for electrons and 0.53 for holes (root mean square), with the largest misses on wide gaps. Their differences between two substrates under one metal beat predicting none, though for electrons only narrowly without the gaps of over 5 eV, but those between two metals on one substrate didn't: they were 0.44 eV off against 0.38, though 70% of those measured at 0.2 eV or more had the right sign. The works were compared with those of 62 pairs, mostly from liquid drops on ceramics or glass and then raised by 28% (the median by which the solid metals' calculated surface energies exceed their liquids' measured surface tensions), and were 0.76 J/m² too high on average, most of all on nitrides, SiC and diamond, and their differences were worse than predicting none (1.04 against 0.54 J/m²). The dipole is unchecked. Where two metals' barriers were calculated to differ by 0.65 eV or more, the measured difference was typically a third of that, so a ranking of metals is the calculation's, and may not hold in real contacts. The 25 electron barriers that were calculated at 0.6 eV or less, with 1.5 eV or more for holes, were 0.5 eV too low on average. About a fifth of the library was added after this comparison: most of its magnets, ordered alloys and semimetals, every crystal of over 24 atoms, and those with Pr, Nd or a noble gas. Eleven electron barriers with those metals, seven of them Cr's, were then 0.77 eV off, or 0.43 without Cr on BN, which was 2.2 eV too low. Three more were stopped unfinished.", "properties": {"electron barrier": {"bar": "missed, with an error in a change of substrate of 0.63 eV, against a bar of 0.40 and 1.31 for predicting no change", "least_change_taken_as_resolved": "0.65 eV"}, "hole barrier": {"bar": "missed, with an error in a change of substrate of 0.80 eV, against a bar of 0.40 and 1.71 for predicting no change", "least_change_taken_as_resolved": "0.8 eV"}}, "failed": {"a barrier's change between two metals on one substrate": "an error of 0.44 eV, against a bar of 0.40 and 0.38 for predicting no change", "work of separation": "an error in a change of 1.04 J/m², against a bar of 0.45 and 0.54 for predicting no change"}}, "known_limit": "Against measurements of liquid metals on crystals with a gap, this method's works of separation did worse than predicting no change. They are those of ideal, clean faces, and can be many times the measured ones, above all on diamond, SiC and nitrides.", "warnings": ["Only those faces of In₂O₃ that have small cells were tried, so it may have one of lower energy.", "Nothing tests how far the two crystals would react in time, or whether this interface could be grown. Other faces, endings or oxygen contents can give very different values."], "caution": "Some of these results are doubtful; see the notes after them.", "substrate": {"formula": "In2O3", "space_group": "Ia-3", "lattice_lengths_A": [10.15, 10.15, 10.15], "face": "(100)", "cells_in_the_ending": 1, "outer_planes_before_relaxing": "O, In₂ at 1.2 Å, In₂ at 1.5 Å, O₇ at 2.4 Å (the cut goes through a plane of O₈, and leaves it partly filled, with O)", "on_the_relaxed_bare_face": "each element's outermost atom lies at a depth of 0.0 Å for O and 1.2 Å for In", "hse06_gap_eV": 2.6, "r2scan_rvv10_gap_without_spin_orbit_coupling_eV": 1.61, "spin_orbit_coupling_included": true, "bare_ionisation_energy_eV": 8.23, "bare_electron_affinity_eV": 5.63}, "film": {"formula": "RhSi", "space_group": "P2_13", "lattice_lengths_A": [4.678, 4.678, 4.678], "face": "(100)", "cells_in_the_ending": 1, "outer_planes_before_relaxing": "RhSi, RhSi at 0.9 Å, RhSi at 2.3 Å", "on_the_relaxed_bare_face": "each element's outermost atom lies at a depth of 0.0 Å for Rh and 0.0 Å for Si", "note": "The lattice lengths are the unstrained crystal's, and the bare levels the strained film's.", "bare_work_function_eV": 4.6}, "fit": "5 cells of RhSi(100) on 1 of In₂O₃(100), with [012] along [001], in 103.0 Å² and 260 atoms; the film is strained by −3.0% and −3.0% in the plane and +4.6% along its normal", "values": {"electron_barrier_eV": -0.27, "hole_barrier_eV": 2.87, "work_of_separation_J_per_m2": 1.59, "shortest_distance_across_A": 1.62, "interface_dipole_eV": -0.77}, "standard_errors": {"electron_barrier_eV": 0.27, "hole_barrier_eV": 0.27, "interface_dipole_eV": 0.27}, "definitions": {"electron_barrier_eV": "The substrate's conduction edge less the Fermi level.", "hole_barrier_eV": "The Fermi level less the substrate's valence edge.", "work_of_separation_J_per_m2": "The energy to part the interface into two relaxed slabs, with the film still strained.", "shortest_distance_across_A": "The shortest distance between an atom of the substrate and one of the film.", "interface_dipole_eV": "How far joining raises the film's levels against the substrate's, from where a common vacuum level puts them.", "standard_errors": "Rough allowances for tied endings, a field in a slab, charge in r²SCAN's bands or a semimetal's gap on the k-mesh. They aren't statistical, and leave out the method's own error."}, "search": ["the learned potential PET-MAD, with D3's dispersion, relaxed 96 placings of 2 pairs of endings, and has a work of separation of 2.11 J/m² for this one, against its own bare slabs", "In₂O₃ ends, before relaxing and in one cell of its face, in O, In₂ at 1.2 Å, In₂ at 1.5 Å, O₇ at 2.4 Å (the cut goes through a plane of O₈, and leaves it partly filled, with O)", "RhSi ends, before relaxing and in one cell of its face, in RhSi, RhSi at 0.9 Å, RhSi at 2.3 Å", "RhSi is chiral, and the search may have laid it in either hand"], "other_endings": ["with In₂O₃ ending in O₂, In₂ at 1.2 Å, In₂ at 1.5 Å, O₆ at 2.3 Å (the cut goes through a plane of O₈, and leaves it partly filled, with O₂), the search's own cells rank 0.33 J/m² behind in the same DFT, and that pair was taken no further"], "bonding": "shortest distance across 1.62 Å (Si–O, the film's atom first); contacts within 1.17 times their covalent radii and 0.7 Å of both atoms' shortest: Si–O 3.9 per nm² at 1.62–1.69 Å, Rh–O 1.0 per nm² at 2.29 Å, Rh–In 5.8 per nm² at 2.55–2.99 Å, Si–In 1.9 per nm² at 2.64–2.90 Å", "structure": {"cell_A": [[10.15, 0.0, 0.0], [0.0, 10.15, 0.0], [0.0, 0.0, 48.0]], "symbols": "O In In In In O O O O O O O O O O O In In In In In In In In O O O O O O O O O O O O In In In In In In In In O O O O O O O O O O O O In In In In In In In In O O O O O O O O O O O O In In In In In In In In O O O O O O O O O O O O In In In In In In In In O O O O O O O O O O O O In In In In In In In In O O O O O O O O O O O O In In In In In In In In O O O O O O O O O O O In In In In O Rh Si Si Rh Rh Si Si Rh Rh Si Si Rh Rh Si Si Rh Rh Si Si Rh Rh Si Si Rh Rh Si Si Rh Rh Si Si Rh Rh Si Si Rh Rh Si Si Rh Rh Si Si Rh Rh Si Si Rh Rh Si Si Rh Rh Si Si Rh Rh Si Si Rh Rh Si Si Rh Rh Si Si Rh Rh Si Si Rh Rh Si Si Rh Rh Si Si Rh Rh Si Si Rh Rh Si Si Rh Rh Si Si Rh Rh Si Si Rh Rh Si Si Rh", "substrate_atoms": 160, "positions_from_the_learned_potential_A": [[9.06, 6.18, 7.38], [4.91, 7.55, 8.9], [9.81, 7.58, 8.58], [2.46, 0.05, 9.12], [8.01, 5.12, 8.79], [1.59, 8.31, 9.03], [9.25, 3.57, 9.59], [6.76, 7.0, 9.14], [3.76, 1.6, 9.48], [3.71, 6.11, 9.68], [8.89, 9.05, 9.67], [6.85, 0.97, 9.67], [6.5, 4.15, 9.86], [1.1, 1.17, 10.13], [9.12, 6.37, 10.25], [4.01, 9.01, 9.98], [7.69, 7.78, 10.98], [7.72, 2.53, 10.7], [2.57, 2.4, 11.05], [2.56, 7.49, 10.93], [5.23, 0.53, 10.82], [10.04, 4.73, 11.13], [10.08, 9.92, 11.1], [5.19, 5.23, 11.01], [9.01, 1.28, 11.99], [3.97, 3.8, 11.92], [6.16, 8.99, 11.9], [1.17, 6.22, 11.94], [3.58, 1.02, 12.3], [1.59, 8.98, 12.18], [6.66, 6.25, 12.23], [8.54, 3.94, 12.36], [3.91, 6.59, 12.38], [6.3, 1.67, 12.36], [8.94, 8.68, 12.51], [1.24, 3.5, 12.29], [2.58, 5.07, 13.17], [7.54, 0.09, 13.16], [9.78, 2.54, 13.52], [0.34, 7.61, 13.5], [5.43, 7.64, 13.47], [4.77, 2.49, 13.52], [7.59, 5.09, 13.83], [2.55, 10.12, 13.82], [6.28, 3.51, 14.6], [3.87, 8.58, 14.6], [1.2, 1.57, 14.6], [8.95, 6.64, 14.6], [6.64, 9.04, 14.69], [8.58, 1.11, 14.69], [3.51, 3.96, 14.69], [1.57, 6.19, 14.69], [1.11, 8.95, 15.05], [6.19, 6.28, 15.05], [3.96, 1.2, 15.05], [9.04, 3.87, 15.05], [2.54, 2.54, 16.02], [2.54, 7.61, 16.02], [7.61, 7.61, 16.02], [7.61, 2.54, 16.02], [0.0, 5.42, 16.02], [5.08, 9.81, 16.02], [5.08, 4.73, 16.02], [0.0, 0.34, 16.02], [3.96, 6.28, 16.99], [9.04, 8.95, 16.99], [1.11, 3.87, 16.99], [6.19, 1.2, 16.99], [8.58, 6.19, 17.36], [6.64, 3.96, 17.36], [1.57, 1.11, 17.36], [3.51, 9.04, 17.36], [8.95, 1.57, 17.45], [1.2, 6.64, 17.45], [3.87, 3.51, 17.45], [6.28, 8.58, 17.45], [7.61, 0.0, 18.22], [2.54, 5.08, 18.22], [4.73, 7.61, 18.56], [5.42, 2.54, 18.56], [0.34, 2.54, 18.56], [9.81, 7.61, 18.56], [2.54, 0.0, 18.9], [7.61, 5.08, 18.9], [1.2, 8.58, 19.67], [8.95, 3.51, 19.67], [6.28, 6.64, 19.67], [3.87, 1.57, 19.67], [1.57, 3.96, 19.76], [3.51, 6.19, 19.76], [8.58, 9.04, 19.76], [6.64, 1.11, 19.76], [6.19, 3.87, 20.13], [1.11, 1.2, 20.13], [9.04, 6.28, 20.13], [3.96, 8.95, 20.13], [7.61, 7.61, 21.1], [7.61, 2.54, 21.1], [2.54, 2.54, 21.1], [2.54, 7.61, 21.1], [5.08, 0.34, 21.1], [0.0, 4.73, 21.1], [0.0, 9.81, 21.1], [5.08, 5.42, 21.1], [9.04, 1.2, 22.07], [3.96, 3.87, 22.07], [6.19, 8.95, 22.07], [1.11, 6.28, 22.07], [3.51, 1.11, 22.43], [1.57, 9.04, 22.43], [6.64, 6.19, 22.43], [8.58, 3.96, 22.43], [3.87, 6.64, 22.52], [6.28, 1.57, 22.52], [8.95, 8.58, 22.52], [1.2, 3.51, 22.52], [2.53, 5.08, 23.25], [7.6, 0.0, 23.26], [9.82, 2.52, 23.58], [0.36, 7.63, 23.62], [5.39, 7.64, 23.62], [4.72, 2.51, 23.61], [7.63, 5.09, 23.94], [2.57, 10.12, 23.95], [6.28, 3.51, 24.81], [3.86, 8.56, 24.86], [1.2, 1.5, 24.63], [8.97, 6.65, 24.91], [6.57, 9.09, 24.84], [8.58, 1.11, 24.79], [3.46, 3.91, 24.74], [1.58, 6.23, 24.86], [1.13, 8.92, 25.23], [6.26, 6.31, 25.17], [4.01, 1.12, 25.21], [9.01, 3.9, 25.2], [2.53, 2.42, 26.06], [2.48, 7.72, 26.29], [7.6, 7.74, 26.11], [7.6, 2.49, 26.09], [0.08, 5.38, 26.06], [5.04, 9.72, 26.28], [5.03, 4.83, 25.96], [10.13, 0.31, 26.13], [3.82, 6.25, 26.86], [8.96, 9.0, 27.07], [1.14, 3.9, 27.0], [6.23, 1.15, 27.16], [6.69, 4.23, 27.84], [1.5, 1.09, 27.36], [3.68, 8.92, 27.83], [8.85, 1.65, 27.52], [0.93, 6.68, 27.8], [4.05, 3.46, 27.24], [6.35, 8.32, 27.72], [7.58, 10.0, 28.31], [2.7, 5.01, 27.98], [5.32, 2.53, 28.56], [0.37, 2.39, 28.52], [2.25, 3.22, 29.21], [2.7, 7.67, 40.62], [2.42, 10.05, 40.62], [4.68, 8.71, 39.93], [0.37, 9.05, 39.73], [4.05, 6.84, 38.27], [2.28, 8.45, 38.31], [2.03, 5.8, 37.41], [4.28, 9.5, 37.34], [2.66, 7.65, 35.91], [2.41, 10.11, 35.87], [4.7, 8.68, 35.01], [0.4, 9.05, 34.96], [4.05, 6.85, 33.52], [2.27, 8.42, 33.4], [2.02, 5.85, 32.66], [4.28, 9.46, 32.62], [2.7, 7.64, 30.99], [2.44, 10.03, 31.01], [4.25, 8.71, 29.38], [0.38, 9.06, 30.2], [8.79, 5.64, 40.62], [8.51, 8.02, 40.62], [0.62, 6.68, 39.93], [6.46, 7.02, 39.73], [10.14, 4.81, 38.27], [8.37, 6.42, 38.31], [8.12, 3.77, 37.41], [0.22, 7.47, 37.34], [8.75, 5.62, 35.91], [8.5, 8.08, 35.87], [0.6, 6.68, 34.99], [6.52, 7.0, 34.9], [10.07, 4.82, 33.51], [8.31, 6.43, 33.3], [8.07, 3.87, 32.5], [0.21, 7.45, 32.56], [8.84, 5.77, 30.76], [8.5, 8.07, 30.92], [0.81, 6.76, 29.51], [6.35, 7.16, 29.81], [0.67, 1.58, 40.62], [0.39, 3.96, 40.62], [2.65, 2.62, 39.93], [8.49, 2.96, 39.73], [2.02, 0.75, 38.27], [0.25, 2.36, 38.31], [0.0, 9.86, 37.41], [2.25, 3.41, 37.34], [0.63, 1.56, 35.91], [0.38, 4.02, 35.87], [2.67, 2.62, 35.02], [8.53, 2.99, 34.97], [2.03, 0.72, 33.56], [0.24, 2.35, 33.54], [0.02, 9.8, 32.6], [2.24, 3.37, 32.66], [0.67, 1.54, 31.24], [0.27, 4.04, 31.24], [2.79, 2.35, 30.49], [8.49, 3.03, 30.29], [6.76, 9.7, 40.62], [6.48, 1.93, 40.62], [8.74, 0.59, 39.93], [4.43, 0.93, 39.73], [8.11, 8.87, 38.27], [6.34, 0.33, 38.31], [6.09, 7.83, 37.41], [8.34, 1.38, 37.34], [6.72, 9.68, 35.91], [6.47, 1.99, 35.87], [8.74, 0.57, 35.01], [4.49, 0.94, 34.96], [8.09, 8.86, 33.48], [6.33, 0.3, 33.46], [6.03, 7.84, 32.37], [8.33, 1.38, 32.65], [6.78, 9.7, 31.06], [6.5, 2.02, 31.11], [8.84, 0.57, 30.47], [4.5, 0.81, 30.32], [4.73, 3.61, 40.62], [4.45, 5.99, 40.62], [6.71, 4.65, 39.93], [2.4, 4.99, 39.73], [6.08, 2.78, 38.27], [4.31, 4.39, 38.31], [4.06, 1.74, 37.41], [6.31, 5.44, 37.34], [4.69, 3.59, 35.91], [4.44, 6.05, 35.87], [6.71, 4.66, 35.02], [2.43, 5.02, 34.96], [6.11, 2.86, 33.54], [4.33, 4.46, 33.4], [4.11, 1.7, 32.67], [6.29, 5.54, 32.36], [4.71, 3.55, 31.17], [4.51, 6.04, 30.66], [7.17, 4.94, 29.28], [2.29, 5.03, 30.45]], "relaxed_positions_A": [[9.06, 6.18, 7.38], [4.91, 7.55, 8.9], [9.81, 7.58, 8.58], [2.46, 0.05, 9.12], [8.01, 5.12, 8.79], [1.59, 8.31, 9.03], [9.25, 3.57, 9.59], [6.76, 7.0, 9.14], [3.76, 1.6, 9.48], [3.71, 6.11, 9.68], [8.89, 9.05, 9.67], [6.85, 0.97, 9.67], [6.5, 4.15, 9.86], [1.1, 1.17, 10.13], [9.12, 6.37, 10.25], [4.01, 9.01, 9.98], [7.69, 7.78, 10.98], [7.72, 2.53, 10.7], [2.57, 2.4, 11.05], [2.56, 7.49, 10.93], [5.23, 0.53, 10.82], [10.04, 4.73, 11.13], [10.08, 9.92, 11.1], [5.19, 5.23, 11.01], [9.01, 1.28, 11.99], [3.97, 3.8, 11.92], [6.16, 8.99, 11.9], [1.17, 6.22, 11.94], [3.58, 1.02, 12.3], [1.59, 8.98, 12.18], [6.66, 6.25, 12.23], [8.54, 3.94, 12.36], [3.91, 6.59, 12.38], [6.3, 1.67, 12.36], [8.94, 8.68, 12.51], [1.24, 3.5, 12.29], [2.58, 5.07, 13.17], [7.54, 0.09, 13.16], [9.78, 2.54, 13.52], [0.34, 7.61, 13.5], [5.43, 7.64, 13.47], [4.77, 2.49, 13.52], [7.59, 5.09, 13.83], [2.55, 10.12, 13.82], [6.28, 3.51, 14.6], [3.87, 8.58, 14.6], [1.2, 1.57, 14.6], [8.95, 6.64, 14.6], [6.64, 9.04, 14.69], [8.58, 1.11, 14.69], [3.51, 3.96, 14.69], [1.57, 6.19, 14.69], [1.11, 8.95, 15.05], [6.19, 6.28, 15.05], [3.96, 1.2, 15.05], [9.04, 3.87, 15.05], [2.54, 2.54, 16.02], [2.54, 7.61, 16.02], [7.61, 7.61, 16.02], [7.61, 2.54, 16.02], [0.0, 5.42, 16.02], [5.08, 9.81, 16.02], [5.08, 4.73, 16.02], [0.0, 0.34, 16.02], [3.96, 6.28, 16.99], [9.04, 8.95, 16.99], [1.11, 3.87, 16.99], [6.19, 1.2, 16.99], [8.58, 6.19, 17.36], [6.64, 3.96, 17.36], [1.57, 1.11, 17.36], [3.51, 9.04, 17.36], [8.95, 1.57, 17.45], [1.2, 6.64, 17.45], [3.87, 3.51, 17.45], [6.28, 8.58, 17.45], [7.61, 0.0, 18.22], [2.54, 5.08, 18.22], [4.73, 7.61, 18.56], [5.42, 2.54, 18.56], [0.34, 2.54, 18.56], [9.81, 7.61, 18.56], [2.54, 0.0, 18.9], [7.61, 5.08, 18.9], [1.2, 8.58, 19.67], [8.95, 3.51, 19.67], [6.28, 6.64, 19.67], [3.87, 1.57, 19.67], [1.57, 3.96, 19.76], [3.51, 6.19, 19.76], [8.58, 9.04, 19.76], [6.64, 1.11, 19.76], [6.19, 3.87, 20.13], [1.11, 1.2, 20.13], [9.04, 6.28, 20.13], [3.96, 8.95, 20.13], [7.61, 7.61, 21.1], [7.61, 2.54, 21.1], [2.54, 2.54, 21.1], [2.54, 7.61, 21.1], [5.08, 0.34, 21.1], [0.0, 4.73, 21.1], [0.0, 9.81, 21.1], [5.08, 5.42, 21.1], [9.04, 1.2, 22.07], [3.96, 3.87, 22.07], [6.19, 8.95, 22.07], [1.11, 6.28, 22.07], [3.51, 1.11, 22.43], [1.57, 9.04, 22.43], [6.64, 6.19, 22.43], [8.58, 3.96, 22.43], [3.87, 6.64, 22.52], [6.28, 1.57, 22.52], [8.95, 8.58, 22.52], [1.2, 3.51, 22.52], [2.53, 5.07, 23.27], [7.62, 0.02, 23.28], [9.81, 2.53, 23.63], [0.35, 7.64, 23.64], [5.4, 7.64, 23.61], [4.73, 2.53, 23.63], [7.64, 5.1, 23.97], [2.53, 10.15, 23.96], [6.29, 3.53, 24.81], [3.87, 8.6, 24.76], [1.19, 1.53, 24.66], [8.97, 6.67, 24.93], [6.6, 9.09, 24.78], [8.58, 1.14, 24.82], [3.48, 3.92, 24.76], [1.57, 6.23, 24.81], [1.1, 8.94, 25.2], [6.26, 6.31, 25.17], [3.99, 1.18, 25.18], [9.03, 3.92, 25.22], [2.51, 2.45, 26.12], [2.53, 7.69, 26.19], [7.55, 7.76, 26.15], [7.62, 2.54, 26.17], [0.1, 5.43, 26.1], [5.07, 9.81, 26.18], [5.06, 4.82, 26.02], [10.1, 0.29, 26.2], [3.85, 6.24, 26.9], [8.9, 8.99, 27.13], [1.16, 3.96, 27.06], [6.21, 1.23, 27.15], [6.76, 4.17, 27.85], [1.46, 1.14, 27.4], [3.45, 9.14, 27.53], [8.84, 1.62, 27.58], [1.09, 6.78, 27.65], [4.05, 3.46, 27.31], [6.17, 8.53, 27.55], [7.47, 9.98, 28.38], [2.76, 5.0, 28.09], [5.3, 2.49, 28.63], [0.32, 2.44, 28.59], [2.21, 3.17, 29.27], [2.64, 7.57, 40.82], [2.36, 9.96, 40.83], [4.62, 8.61, 40.13], [0.31, 8.95, 39.93], [4.0, 6.75, 38.47], [2.22, 8.36, 38.51], [1.98, 5.7, 37.62], [4.22, 9.41, 37.54], [2.6, 7.56, 36.11], [2.35, 10.02, 36.07], [4.63, 8.61, 35.16], [0.33, 8.97, 35.14], [4.0, 6.78, 33.68], [2.2, 8.31, 33.62], [1.98, 5.82, 32.8], [4.18, 9.35, 32.68], [2.94, 7.72, 30.62], [2.38, 9.98, 31.1], [3.85, 9.15, 29.1], [0.32, 8.91, 30.39], [8.73, 5.54, 40.82], [8.46, 7.93, 40.83], [0.56, 6.58, 40.13], [6.4, 6.92, 39.93], [10.09, 4.72, 38.47], [8.31, 6.33, 38.51], [8.07, 3.67, 37.62], [0.16, 7.38, 37.54], [8.69, 5.53, 36.11], [8.44, 7.99, 36.07], [0.57, 6.59, 35.19], [6.43, 6.95, 35.15], [10.06, 4.72, 33.74], [8.28, 6.3, 33.67], [8.04, 3.78, 32.73], [0.12, 7.3, 32.73], [9.39, 5.89, 30.3], [8.42, 7.9, 31.2], [1.09, 6.89, 29.34], [6.58, 6.78, 30.25], [0.61, 1.48, 40.82], [0.33, 3.87, 40.83], [2.59, 2.52, 40.13], [8.43, 2.86, 39.93], [1.97, 0.66, 38.47], [0.19, 2.27, 38.51], [-0.05, 9.76, 37.62], [2.19, 3.32, 37.54], [0.57, 1.47, 36.11], [0.32, 3.93, 36.07], [2.6, 2.53, 35.19], [8.47, 2.89, 35.17], [1.98, 0.64, 33.72], [0.19, 2.25, 33.7], [-0.05, 9.7, 32.78], [2.18, 3.3, 32.76], [0.62, 1.42, 31.35], [0.22, 4.04, 31.46], [2.72, 2.31, 30.56], [8.53, 3.06, 30.44], [6.7, 9.6, 40.82], [6.42, 1.84, 40.83], [8.68, 0.49, 40.13], [4.37, 0.83, 39.93], [8.06, 8.78, 38.47], [6.28, 0.24, 38.51], [6.04, 7.73, 37.62], [8.28, 1.29, 37.54], [6.66, 9.59, 36.11], [6.41, 1.9, 36.07], [8.67, 0.49, 35.19], [4.42, 0.84, 35.14], [8.03, 8.77, 33.67], [6.26, 0.22, 33.58], [5.97, 7.71, 32.54], [8.31, 1.31, 32.78], [6.75, 9.6, 31.24], [6.49, 1.99, 31.22], [8.78, 0.46, 30.59], [4.48, 0.81, 30.4], [4.67, 3.51, 40.82], [4.39, 5.9, 40.83], [6.65, 4.55, 40.13], [2.34, 4.89, 39.93], [6.03, 2.69, 38.47], [4.25, 4.3, 38.51], [4.01, 1.64, 37.62], [6.25, 5.35, 37.54], [4.63, 3.5, 36.11], [4.38, 5.96, 36.07], [6.65, 4.56, 35.19], [2.39, 4.92, 35.13], [6.05, 2.71, 33.71], [4.26, 4.33, 33.64], [4.05, 1.6, 32.82], [6.28, 5.36, 32.75], [4.64, 3.47, 31.37], [4.48, 5.91, 31.13], [7.38, 4.8, 29.29], [2.21, 5.05, 30.58]], "largest_force_eV_per_A": 0.047}, "notes_on_the_results": {"warnings": ["Alone, the slab of In₂O₃ has states deep in its gap, as a face that isn't fully reconstructed does. Its bare levels, the dipole and the work may therefore be far from a real surface's, and so may the line-up where the crystals hardly bond.", "The Fermi level has reached r²SCAN's own conduction band, whose carriers hold it back, so the barriers are less sure. The edges are read just behind the relaxed atoms.", "A negative barrier's size isn't reliable, since the edges were corrected after the charge had settled, and the k-mesh misses the band's extremum. It means that there is little or no barrier, and that the other is about the gap.", "The joined cell has rearranged, moving an atom of O in In₂O₃ by 1.2 Å and an atom of Si in RhSi by 1.6 Å, and another search could end elsewhere.", "The crystals have begun to react or mix, and the values include that. These atoms have lost at least half of their shortest bonds to their own crystal, and are bonded to the other: 1 Si of RhSi (from Rh to O).", "Alone, the slab of In₂O₃ has rearranged, moving an atom of O by 2.9 Å. Its bare levels are that slab's, and the work is measured against it.", "The method joins the film to the table's slab again only where under 0.5 J/m² of work is left, so this joined cell is the search's own, and may not be the lowest. A lower one would have a higher work, and could have another line-up and dipole.", "The comparison with measurements had each search's own bare slabs and joined cell, so it doesn't test a work that is found this way."]}, "run_times": ["structure search with the learned potential PET-MAD and D3 (260 atoms): 1,602 s on 16 vCPUs (AMD EPYC).", "r²SCAN+rVV10 potentials and edges of a bulk crystal in our DFT code (40 atoms): 42 s on 16 vCPUs (Intel Xeon).", "HSE06 band edges of a bulk crystal in our DFT code (40 atoms): 15 s on 60 vCPUs (AMD EPYC).", "r²SCAN+rVV10 relaxation of a slab in our DFT code, 5 runs (100 to 260 atoms): 247 to 1,961 s each on 16 vCPUs (AMD EPYC, Intel Xeon).", "r²SCAN+rVV10 single point of a slab in our DFT code, 2 runs (260 atoms): 399 to 637 s each on 60 vCPUs (AMD EPYC, Intel Xeon).", "r²SCAN+rVV10 single point of a slab in our DFT code, 3 runs (100 to 160 atoms): 219 to 361 s each on 16 vCPUs (AMD EPYC, Intel Xeon).", "r²SCAN+rVV10 single point of the table's slab in our DFT code (160 atoms): 214 s on 16 vCPUs (AMD EPYC).", "HSE06 band edges of In₂O₃, at listed points and over the zone, in our DFT code (40 atoms): 23 s on 16 vCPUs (Intel Xeon)."]}